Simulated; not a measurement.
{"series": "Adsorption of SiH4 on H-ended Ge", "what_changes": "the face", "about": "These values are gathered from the members' own records, and the series may have further members that aren't given here. A pair of members is compared in the methods that have both. The methods disagree on it if two put it in opposite orders, each by more than any stated margin, and it's otherwise too close to tell if one is within that margin. Signs are counted likewise. A percentage is null where the mean size is within the margin. Agreement between methods doesn't show that they're right.", "quantities": [{"quantity": "adsorption energy, in eV", "methods_and_checks": ["Plane-wave PAW DFT, with one adsorbate in a periodic slab's cell. A learned potential proposed the poses, r²SCAN+rVV10 relaxed the best, and the other functionals took its lowest structure, which they relaxed again on metals and left as it was elsewhere, so another form may be lower in them. Each value is for the lowest structure found in which the adsorbate stays whole, counted from the clean slab and the free adsorbate, and is negative for binding. A member that reacted in every start, or in effect in its lowest structure, is missing. Reactions weren't searched for and no barrier was calculated, so a member with no remark on a lower product may be only metastable too. Members can also differ in their cell, as each one's coverage shows, and unlike surfaces in their slab's thickness and in how fully they're ended."], "members": [{"member": "Ge(100)-(2×1), with one H on each dimer atom", "note": "0.8 per nm²; no bond to the surface; its class is unchecked against measurements", "r²SCAN+rVV10": -0.21, "rev-vdW-DF2": -0.2, "RPBE-D3": -0.19, "HSE06-D3": -0.32, "ωB97M-V": -0.28}, {"member": "Ge(110), with one H on each top Ge atom", "note": "0.7 per nm²; no bond to the surface; its class is unchecked against measurements", "r²SCAN+rVV10": -0.15, "rev-vdW-DF2": -0.15, "RPBE-D3": -0.15, "HSE06-D3": -0.22, "ωB97M-V": -0.19}, {"member": "Ge(111), with one H on each top Ge atom", "note": "0.8 per nm²; no bond to the surface; its class is unchecked against measurements", "r²SCAN+rVV10": -0.13, "rev-vdW-DF2": -0.13, "RPBE-D3": -0.14, "HSE06-D3": -0.23, "ωB97M-V": -0.19}], "agreement": {"margin": 0.05, "all methods": {"on_each_member's_sign": {"agree": 3, "disagree": 0}, "on_each_pair's_order": {"agree": 0, "disagree": 0, "too_close_to_tell": 3}}, "rev-vdW-DF2 against r²SCAN+rVV10": {"on_each_member's_sign": {"agree": 3, "disagree": 0}, "on_each_pair's_order": {"agree": 1, "disagree": 0, "too_close_to_tell": 2}, "mean_difference": 0.00333, "mean_absolute_difference_as_percent_of_the_mean_size": 2.0, "mean_absolute_difference_in_changes_between_members_as_percent_of_their_mean_size": 12.5}, "RPBE-D3 against r²SCAN+rVV10": {"on_each_member's_sign": {"agree": 3, "disagree": 0}, "on_each_pair's_order": {"agree": 0, "disagree": 0, "too_close_to_tell": 3}, "mean_difference": 0.00333, "mean_absolute_difference_as_percent_of_the_mean_size": 6.1, "mean_absolute_difference_in_changes_between_members_as_percent_of_their_mean_size": 37.5}, "HSE06-D3 against r²SCAN+rVV10": {"on_each_member's_sign": {"agree": 3, "disagree": 0}, "on_each_pair's_order": {"agree": 2, "disagree": 0, "too_close_to_tell": 1}, "mean_difference": -0.0933, "mean_absolute_difference_as_percent_of_the_mean_size": 57.1, "mean_absolute_difference_in_changes_between_members_as_percent_of_their_mean_size": 50.0}, "ωB97M-V against r²SCAN+rVV10": {"on_each_member's_sign": {"agree": 3, "disagree": 0}, "on_each_pair's_order": {"agree": 2, "disagree": 0, "too_close_to_tell": 1}, "mean_difference": -0.0567, "mean_absolute_difference_as_percent_of_the_mean_size": 34.7, "mean_absolute_difference_in_changes_between_members_as_percent_of_their_mean_size": 37.5}}}]}